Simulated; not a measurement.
{"property": "the binding of an adsorbed atom to a step, and its effect on the step's energy", "crystal": "fcc Pt", "terrace": "(111)", "step": "the B step (close-packed, with a triangular microfacet)", "guest": "O", "series": ["Adsorbed atoms at the B step (close-packed, with a triangular microfacet) on Pt(111), by the guest", "O adsorbed at steps, by the surface and its step"], "method": "Plane-wave PAW DFT in VASP 6.6.1, in r²SCAN+rVV10, PBEsol and RPBE, with the datasets O and Pt (made for PBE), a cutoff of 400 eV and 0.3 eV of first-order Methfessel–Paxton smearing, from which the energies are extrapolated to none. In rVV10, b is 11.95. PBEsol relaxed the atoms, keeping their symmetry, until no force passed 0.019 eV/Å, with rough real-space projectors and 8 k-points in the whole zone. Each method's energy is a single point on that structure, stretched to the method's own bulk lattice, on 16 k-points in PBEsol and as dense a mesh in the others. The runs have no spin. There is no spin–orbit, zero-point or thermal term. No reconstruction was tried, though some real faces and edges have one. The slab is a (332) vicinal face of 81 atoms, about 5 layers thick with its lowest 39 atoms held, whose terraces are 12.8 Å wide. It has one guest in each 8.3 Å along the steps. All sites share that cell and k-mesh, and the single points have a dipole correction.", "definitions": "The guest was relaxed from 4 hollow, bridge and top sites in the terrace's middle, and from 7 at the step: the hollows beside its edge or its foot, which is the lower terrace's first bare row, and the edge's bridges and tops. Of those starts, 3 were stopped after at most 15 steps, while still moving and over 0.5 eV above the lowest at the same place. Starts that ended alike are listed once, and one that slid to a repeat of a terrace's site nearer to a step is left out, though it can lie lower. Up to three sites at each place, within 0.15 eV of its lowest, then had each method's single point. No vibrations were calculated, so some sites may be saddles. Sites under the surface, at kinks or in place of a host's atom weren't tried, and may lie lower. The binding is the lowest energy in the terrace's middle less the lowest at the step, so a positive one means that the guest gathers at steps. The ratio of occupancies is the Boltzmann factor of that alone, for dilute guests in equilibrium. The change in the step's energy is for moving one guest from the terraces to each 8.3 Å of step. Distances are PBEsol's, with the edge and the terrace's plane taken at the unrelaxed sites, and neighbours' coordinates are along the step, across it towards the lower terrace, and up from the terrace. A change in the work function is from the clean slab's, is converged only to about 0.04 eV, and is left out where a run's density hadn't settled enough for that.", "known_errors": "This method missed our check against 30 observations of whether a guest gathers at steps, which asked it to beat always guessing steps. The sign of r²SCAN+rVV10's binding was right in 27 of the 29 that it was run on, and PBEsol's and RPBE's in 28 of 30, exactly as many as by that guess. Every wrong sign was that of a binding within about 0.06 eV of zero, and r²SCAN+rVV10's for Fe in Pt compared unlike magnetic states. The test is weak: only two of the observed guests stay on terraces, several were seen as rows and not as single atoms, and it doesn't test the binding's size. Those counts are for our usual k-mesh. On a denser one, r²SCAN+rVV10's binding of S on Cu(100) goes from just under zero to 0.02 eV, which makes that sign wrong too. The cell's size is the largest numerical error that we found. In PBEsol tests of guests on Cu, Mo and Ru, terraces about 1.5 times as wide moved the binding by 0.01 to 0.12 eV, which is 5 to 40% of those over 0.1 eV. From five to seven layers, that of Cu in Mo ranged from 0.30 to 0.35 eV. From five to eight, that of In in Cu fell from 0.13 to 0.09 eV, though on a denser k-mesh only from 0.11 to 0.10. Denser meshes moved four guests' bindings by at most 0.02 eV (17%), but that of S on a thinner slab of Cu(100) from 0.03 to 0.06 eV. For 40 guests on Cu and Ag that we chose for their sensitivity to the mesh, one 1.4 times as dense each way as our usual one moved the bindings by a median of 0.03 eV and by at most 0.05 eV, and those over 0.1 eV by 4 to 30%. On Al, a mesh 1.7 times as dense each way as our usual one moved them by up to 0.05 eV, which took that of Ag from 0.25 to 0.20 eV (20%). Relaxing in each method moved those of In and O on Cu, which have no spin, by under 0.01 eV (5%). In r²SCAN+rVV10 it lowered that of Mo in Cu, whose moment differs between methods, by 0.03 eV (19%). Randomly moved starts found no lower site in four cases.", "binding_to_the_step_eV": {"r²SCAN+rVV10": 0.23, "PBEsol": 0.27, "RPBE": 0.25}, "agreement": "The methods agree on its sign, and their range is 14% of their mean.", "lowest_at_the_step": {"r²SCAN+rVV10": "site 3", "PBEsol": "site 3", "RPBE": "site 3"}, "check_of_the_k_mesh": "On the relaxations' mesh, which is about 1.5 times as coarse each way, PBEsol's binding changes by +3 meV (1%), and its energies relative to the terrace by up to 3 meV. The values' own mesh usually errs by much less.", "log10_of_the_ratio_of_the_best_step_site's_occupancy_to_the_best_terrace_site's": {"25 °C": {"r²SCAN+rVV10": 3.9, "PBEsol": 4.5, "RPBE": 4.3}, "200 °C": {"r²SCAN+rVV10": 2.5, "PBEsol": 2.9, "RPBE": 2.7}, "400 °C": {"r²SCAN+rVV10": 1.7, "PBEsol": 2.0, "RPBE": 1.9}}, "change_in_the_step's_energy_at_this_coverage_meV_per_ang": {"r²SCAN+rVV10": -28, "PBEsol": -32, "RPBE": -30}, "clean_step_energy_from_thicker_slabs_meV_per_ang": {"r²SCAN+rVV10": 89, "PBEsol": 101, "RPBE": 55}, "sites": [{"site": 1, "place": "on the terrace, in an fcc hollow", "nearest_atoms": "3 Pt of the terrace at 2.02 to 2.04 Å", "above_the_terrace's_plane_ang": 1.2, "energy_relative_to_the_lowest_on_the_terrace_eV": {"r²SCAN+rVV10": 0.0, "PBEsol": 0.0, "RPBE": 0.0}, "change_in_the_work_function_eV": {"PBEsol": 0.04}, "neighbours_from_the_guest_ang": ["Pt 0.00 -1.65 -1.16", "Pt 1.46 0.78 -1.18", "Pt -1.46 0.78 -1.18"]}, {"site": 2, "place": "on the terrace, in an hcp hollow", "nearest_atoms": "3 Pt of the terrace at 2.03 to 2.04 Å", "above_the_terrace's_plane_ang": 1.3, "energy_above_this_place's_lowest_in_the_relaxations_eV": {"PBEsol": 0.37}}, {"site": 3, "place": "at the step, in an fcc hollow", "nearest_atoms": "2 Pt of the edge at 2.02 Å and 1 Pt of the terrace at 2.06 Å", "beyond_the_edge_ang": -0.86, "above_the_edge_ang": 1.13, "energy_relative_to_the_lowest_on_the_terrace_eV": {"r²SCAN+rVV10": -0.23, "PBEsol": -0.27, "RPBE": -0.25}, "change_in_the_work_function_eV": {"PBEsol": 0.1}, "neighbours_from_the_guest_ang": ["Pt 1.46 0.70 -1.22", "Pt -1.46 0.70 -1.22", "Pt 0.00 -1.72 -1.12"]}, {"site": 4, "place": "at the step", "nearest_atoms": "2 Pt of the edge at 1.92 Å", "beyond_the_edge_ang": 0.44, "above_the_edge_ang": 1.11, "energy_relative_to_the_lowest_on_the_terrace_eV": {"r²SCAN+rVV10": 0.02, "PBEsol": -0.12, "RPBE": -0.17}, "change_in_the_work_function_eV": {"PBEsol": 0.21}}, {"site": 5, "place": "at the step", "nearest_atoms": "2 Pt of the edge at 2.00 Å and 1 Pt of the foot at 2.08 Å", "beyond_the_edge_ang": 1.03, "above_the_edge_ang": -0.06, "energy_above_this_place's_lowest_in_the_relaxations_eV": {"PBEsol": 0.34}}, {"site": 6, "place": "at the step, in an hcp hollow", "nearest_atoms": "1 Pt of the edge at 2.02 Å and 2 Pt of the terrace at 2.04 Å", "beyond_the_edge_ang": -1.65, "above_the_edge_ang": 1.22, "energy_above_this_place's_lowest_in_the_relaxations_eV": {"PBEsol": 0.46}}, {"site": 7, "place": "at the step, in an fcc hollow", "nearest_atoms": "2 Pt of the terrace at 2.01 Å and 1 Pt of the foot at 2.06 Å", "beyond_the_edge_ang": 2.65, "above_the_edge_ang": -1.04, "energy_above_this_place's_lowest_in_the_relaxations_eV": {"PBEsol": 0.6}}], "clean_slab_in_PBEsol": {"work_function_eV": 5.62, "atom_of_the_terrace": {"neighbours_within_3.3_ang": 9, "filled_d_states'_centre_relative_to_the_Fermi_level_eV": -2.84}, "atom_of_the_foot": {"neighbours_within_3.3_ang": 11, "filled_d_states'_centre_relative_to_the_Fermi_level_eV": -3.02}, "atom_of_the_edge": {"neighbours_within_3.3_ang": 7, "filled_d_states'_centre_relative_to_the_Fermi_level_eV": -2.65}}, "bulk_lattices_ang": {"r²SCAN+rVV10": {"a": 3.935}, "PBEsol": {"a": 3.917}, "RPBE": {"a": 3.991}}, "doubts": ["This metal is nearly magnetic, and spin wasn't tried, so r²SCAN+rVV10's values may not be of its lowest state."], "run_times": ["r²SCAN+rVV10 fit of a bulk lattice, in VASP (1 atoms): 153 s on 16 vCPUs (AMD EPYC).", "PBEsol fit of a bulk lattice, in VASP (1 atoms): 38 s on 16 vCPUs (AMD EPYC).", "RPBE fit of a bulk lattice, in VASP (1 atoms): 43 s on 16 vCPUs (AMD EPYC).", "PBEsol relaxation of a slab, in VASP (27 atoms): 990 s on 16 vCPUs (AMD EPYC).", "PBEsol relaxation of a slab, in VASP, 8 runs (82 atoms): 634 to 1,938 s each on 32 vCPUs (AMD EPYC, Intel Xeon).", "PBEsol relaxation of a slab, in VASP, which ended unfinished, 4 runs (82 atoms): 1,780 to 2,836 s each on 32 vCPUs (AMD EPYC, Intel Xeon).", "PBEsol single point of a slab, in VASP, 4 runs (81 to 82 atoms): 1,230 to 3,310 s each on 32 vCPUs (AMD EPYC).", "r²SCAN+rVV10 single point of a slab, in VASP, 3 runs (82 atoms): 1,417 to 2,423 s each on 32 vCPUs (AMD EPYC, Intel Xeon).", "RPBE single point of a slab, in VASP, 3 runs (82 atoms): 1,119 to 1,483 s each on 32 vCPUs (AMD EPYC)."]}